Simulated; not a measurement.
{"formula": "CuFeSe4", "space_group": "P2_1/c", "property": "Bader charges", "method": {"name": "r²SCAN, with Bader's analysis of the density", "program": "our DFT code", "known_error": "In our tests on over 100 crystals, our DFT code's and VASP's mean charges of an element differed by 0.01 e in the median, and by about 0.3 e at most, in perchlorates, where our DFT code's match a calculation with all the electrons."}, "notes": ["Sites are numbered by element in the order of the structure's list, and are given only where an element's atoms differ by 0.05 e or more.", "A Bader charge is not an oxidation state: in a salt it's usually smaller, and in an alloy it also counts how the atoms share the space.", "Our own script averages the atoms' charges, and gives any maximum of the density on a bond between two like atoms of a non-metal or metalloid to those atoms.", "Electrons between the atoms, as in an electride, count as an atom's unless the density has a maximum there.", "The remaining notes are on the crystal's structure and ground state.", "Without a U, r²SCAN can turn an insulating sulfide or selenide with moments into a metal, as r²SCAN did GaV₄S₈ in our tests, though most such metals had no gap in HSE06 either.", "r²SCAN can give a metal moments that are too large, or that the real one lacks, and can choose the wrong order."], "values": {"mean_charges_e": {"Cu": 0.53, "Fe": 0.96, "Se": -0.37}, "charges_of_unlike_sites_e": {"Se1": -0.34, "Se2": -0.41}, "mean_basin_volumes_Å3": {"Cu": 12.5, "Fe": 11.4, "Se": 22.9}}, "structure": {"cell": {"a": 6.18, "b": 6.101, "c": 6.124, "beta": 90.17}, "sites": [["Cu", "2a", 0, 0, 0], ["Fe", "2d", 0.5, 0, 0.5], ["Se", "4e", 0.1117, 0.1106, 0.3891], ["Se", "4e", 0.3965, 0.6194, 0.383]], "relaxed_in": "r²SCAN", "starting_structure": "a guess, made by putting other elements into another crystal's structure, and relaxing or resizing it with learned potentials"}, "ground_state": {"method": "r²SCAN", "program": "our DFT code", "energy_above_hull_meV_per_atom": 52, "magnetic_order": "antiferromagnetic"}, "run_times": {"this_property": ["Our DFT code, r²SCAN single point with Bader charges (12 atoms, 392 k-points, spin-polarised): 2.6 min on 16 vCPUs (AMD EPYC)."]}}